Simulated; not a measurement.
{"formula": "LaPd2Al4", "space_group": "Pnma", "property": "Bader charges", "method": {"name": "r²SCAN, with Bader's analysis of the density", "program": "our DFT code", "known_error": "In our tests on over 100 crystals, our DFT code's and VASP's mean charges of an element differed by 0.01 e in the median, and by about 0.3 e at most, in perchlorates, where our DFT code's match a calculation with all the electrons."}, "notes": ["Sites are numbered by element in the order of the structure's list, and are given only where an element's atoms differ by 0.05 e or more.", "A Bader charge is not an oxidation state: in a salt it's usually smaller, and in an alloy it also counts how the atoms share the space.", "Our own script averages the atoms' charges, and gives any maximum of the density on a bond between two like atoms of a non-metal or metalloid to those atoms.", "Electrons between the atoms, as in an electride, count as an atom's unless the density has a maximum there."], "caution": "The crystal's structure or ground state is in some doubt; see the notes after the results.", "structure": {"cell": {"a": 17.356, "b": 4.239, "c": 7.16}, "sites": [["La", "4c", 0.1167, 0.25, 0.0144], ["Pd", "4c", 0.2362, 0.25, 0.5465], ["Pd", "4c", 0.4635, 0.25, 0.8391], ["Al", "4c", 0.0965, 0.25, 0.5016], ["Al", "4c", 0.2977, 0.25, 0.2309], ["Al", "4c", 0.311, 0.25, 0.8497], ["Al", "4c", 0.4585, 0.25, 0.2154]], "relaxed_in": "r²SCAN", "starting_structure": "a guess, made by putting other elements into a known structure and scaling its cell"}, "values": {"mean_charges_e": {"La": 1.47, "Pd": -3.04, "Al": 1.15}, "charges_of_unlike_sites_e": {"Pd1": -3.33, "Pd2": -2.75, "Al1": 1.45, "Al2": 1.12, "Al3": 1.41, "Al4": 0.62}, "mean_basin_volumes_Å3": {"La": 23.4, "Pd": 31.0, "Al": 11.6}}, "ground_state": {"method": "r²SCAN", "program": "our DFT code", "energy_above_hull_meV_per_atom": 2, "magnetic_order": "none"}, "notes_on_the_results": {"notes": ["The remaining notes are on the crystal's structure and ground state.", "The crystal's relaxation moved far from the starting structure."]}, "run_times": {"this_property": ["Our DFT code, r²SCAN single point with Bader charges (28 atoms, 160 k-points): 63 s on 16 vCPUs (Intel Xeon)."]}}